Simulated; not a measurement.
{"formula": "Y3Rh8Pt", "space_group": "R-3m", "property": "Bader charges", "method": {"name": "r²SCAN, with Bader's analysis of the density", "program": "our DFT code", "known_error": "In our tests on over 100 crystals, our DFT code's and VASP's mean charges of an element differed by 0.01 e in the median, and by about 0.3 e at most, in perchlorates, where our DFT code's match a calculation with all the electrons."}, "notes": ["Sites are numbered by element in the order of the structure's list, and are given only where an element's atoms differ by 0.05 e or more.", "A Bader charge is not an oxidation state: in a salt it's usually smaller, and in an alloy it also counts how the atoms share the space.", "Our own script averages the atoms' charges, and gives any maximum of the density on a bond between two like atoms of a non-metal or metalloid to those atoms.", "Electrons between the atoms, as in an electride, count as an atom's unless the density has a maximum there.", "The values leave out spin–orbit coupling."], "values": {"mean_charges_e": {"Y": 1.76, "Rh": -0.52, "Pt": -1.11}, "charges_of_unlike_sites_e": {"Y1": 1.82, "Y2": 1.73, "Rh1": -0.41, "Rh2": -0.56}, "mean_basin_volumes_Å3": {"Y": 14.6, "Rh": 17.7, "Pt": 21.6}}, "structure": {"cell": {"a": 5.232, "c": 26.162}, "sites": [["Y", "3a", 0, 0, 0], ["Y", "6c", 0, 0, 0.1377], ["Rh", "6c", 0, 0, 0.3326], ["Rh", "18h", 0.1661, 0.8339, 0.2516], ["Pt", "3b", 0, 0, 0.5]], "relaxed_in": "r²SCAN", "starting_structure": "a guess, made by putting other elements into another crystal's structure, and relaxing or resizing it with learned potentials"}, "ground_state": {"method": "r²SCAN", "program": "our DFT code", "energy_above_hull_meV_per_atom": 0, "magnetic_order": "none"}, "run_times": {"this_property": ["Our DFT code, r²SCAN single point with Bader charges (12 atoms, 500 k-points): 33 s on 4 vCPUs (AMD EPYC)."]}}